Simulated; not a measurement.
{"property": "segregation of a dopant, solute or vacancy to a planar fault", "host": "W", "host_structure": "bcc", "fault": "top of the slip by 1/2[1 -1 1] on (1 1 0)", "guest": "Sb on a site of W", "series": ["Guests on sites of W at the top of the slip by 1/2[1 -1 1] on (1 1 0) in bcc W"], "definition": "A segregation energy is that of the cell with the guest at a site, less that with it at the reference, 10.2 Å from the fault's middle. A negative one means that the fault binds the guest. The crystal has slipped by 0.50 of the vector, where its energy is highest, so a negative one lowers the barrier to slip.", "method": "r²SCAN, with plane waves and PAW, in a fixed periodic cell of 120 sites, in which the faults lie 23 Å apart and the guest 9.0 Å from its images. The learned potential PET-MAD, which knows no charge, relaxed 15 starts, with the guest or its neighbours pushed off each site. r²SCAN relaxed every atom, from each ideal site, keeping each start's symmetry, with each atomic plane's centre held sideways. The plane waves faded out smoothly about a cutoff of 330 eV, with Gaussian smearing of 0.2 eV, and energies are taken to zero width. It was relaxed on 4×3×1 k-points, and its energy is on 7×6×2 (generalised). The DFT code's search for lower electronic states ran on each final structure, on the coarser mesh, and included magnetic ones. PBEsol and RPBE repeated the main sites as single points on r²SCAN's structures, at 330 and 330 eV. The structures were scaled by 0.995 for PBEsol and 1.009 for RPBE, which brings the pure host to that functional's own volume. There is no spin–orbit coupling, and no vibration or temperature. Neighbours are listed out to 3.35 Å, or to 1.22 times the nearest one's distance if that is more.", "known_errors": "These segregation energies haven't been checked against measurements. Wider or longer cells, or denser k-meshes, moved the energies of ten substitutional solutes in nonmagnetic elemental metals by 0.005 eV (5%) on average, and at most by 0.02. Larger cells weren't tried in compounds. A search with three times the starts and no symmetry changed one of 13 cases drawn at random, none of them an interstitial, by over 0.01 eV. That was Ni in TiN, by 0.06, which can leave its site in several directions. A metal's expansion is an estimate, corrected by the finer mesh's stress and a guessed stiffness, and can differ by 0.05 Å from its relaxed structure's.", "segregation_energy_on_the_site_nearest_the_fault's_middle_eV": {"r2SCAN": -1.148, "PBEsol": -1.099, "RPBE": -1.084}, "agreement": "The methods agree on the sign. They span 0.064, or 6% of their mean size.", "sites": [{"height_ang": -1.22, "segregation_energy_eV": {"r2SCAN": -1.148, "PBEsol": -1.099, "RPBE": -1.084}, "r2SCAN": {"without_the_guest": {"neighbours_ang": "6 W at 2.744, 2 W at 2.796, 4 W at 3.169", "bader_charge_e": 0.0}, "neighbours_ang": "3 W at 2.788, 2 W at 2.793, 1 W at 2.798, 2 W at 2.861, 2 W at 3.180, 1 W at 3.189, 1 W at 3.194", "move_off_the_site_ang": 0.02, "bader_charge_e": -0.37, "segregation_on_the_coarser_mesh_eV": -1.194}}, {"height_ang": -3.46, "segregation_energy_eV": {"r2SCAN": 0.032, "PBEsol": 0.031, "RPBE": 0.028}, "r2SCAN": {"without_the_guest": {"neighbours_ang": "2 W at 2.738, 6 W at 2.744, 2 W at 3.164, 4 W at 3.169", "bader_charge_e": 0.0}, "neighbours_ang": "3 W at 2.801, 2 W at 2.805, 2 W at 2.811, 1 W at 2.815, 1 W at 3.151, 1 W at 3.157, 3 W at 3.174, 1 W at 3.178", "move_off_the_site_ang": 0.02, "bader_charge_e": -0.37, "segregation_on_the_coarser_mesh_eV": 0.022}}, {"height_ang": -5.69, "segregation_energy_eV": {"r2SCAN": 0.022}, "r2SCAN": {"without_the_guest": {"neighbours_ang": "2 W at 2.738, 6 W at 2.744, 4 W at 3.166, 2 W at 3.169", "bader_charge_e": 0.0}, "neighbours_ang": "5 W at 2.800, 2 W at 2.804, 1 W at 2.809, 2 W at 3.159, 3 W at 3.171, 1 W at 3.176", "move_off_the_site_ang": 0.0, "bader_charge_e": -0.34, "segregation_on_the_coarser_mesh_eV": 0.015}}, {"height_ang": -7.93, "segregation_energy_eV": {"r2SCAN": 0.006}, "r2SCAN": {"without_the_guest": {"neighbours_ang": "8 W at 2.745, 6 W at 3.169", "bader_charge_e": 0.0}, "neighbours_ang": "5 W at 2.801, 2 W at 2.806, 1 W at 2.811, 2 W at 3.166, 3 W at 3.172, 1 W at 3.177", "move_off_the_site_ang": 0.0, "bader_charge_e": -0.35, "segregation_on_the_coarser_mesh_eV": -0.008}}, {"height_ang": -10.18, "role": "the reference", "stands_at_eV": 0.0, "r2SCAN": {"without_the_guest": {"neighbours_ang": "8 W at 2.744, 6 W at 3.169", "bader_charge_e": 0.0}, "neighbours_ang": "5 W at 2.802, 3 W at 2.806, 2 W at 3.166, 3 W at 3.171, 1 W at 3.176", "move_off_the_site_ang": 0.0, "bader_charge_e": -0.35}}], "change_in_the_fault's_energy_for_each_percent_of_those_sites_mJ_per_m2": {"about": "It's an estimate for dilute guests spread at random, with no segregation. One part sums the energies on the 6 atomic planes of W nearest the fault, and is uncertain by about 0.8, from the reference alone. The other is from the clean fault's energies in the DFT code under biaxial strains of ±2%, as each per cent changes the lattice by +0.068%, taken as alike along all axes.", "r2SCAN": -48.1, "its_parts": {"from_the_sites": -49.4, "from_the_lattice": 1.3}}, "relaxation_volume_at_the_reference_from_the_cell's_pressure_r2SCAN_ang3": 3.2, "clean_fault_r2SCAN": {"energy_mJ_per_m2": 1942, "expansion_along_the_normal_ang": 0.18, "volume_for_each_site_ang3": 16.04}, "perfect_crystal_r2SCAN": {"space_group": "Im-3m (229)", "unstrained_cell_to_which_the_indices_refer": {"a_ang": 3.169, "b_ang": 3.169, "c_ang": 3.169, "alpha": 90.0, "beta": 90.0, "gamma": 90.0}, "bulk_modulus_at_fixed_shape_and_sites_GPa": 319}, "structures_r2SCAN": {"about": "The atoms are those nearest the guest, in Å from it, with z along the fault's normal.", "cell_ang": [[7.318, -5.175, 0.0], [1.83, 10.35, 0.0], [0.457, -1.294, 22.59]], "at_a_height_of_-1.22_ang": ["Sb 0.000 0.000 0.000", "W 2.786 -0.004 0.005", "W -2.789 -0.005 0.003", "W 1.378 -0.035 2.426", "W -1.386 0.030 2.425", "W 0.917 1.317 -2.287", "W -0.922 -1.323 -2.287", "W -0.939 2.701 -0.031", "W 0.934 -2.707 -0.029", "W 1.827 -1.294 -2.256", "W -1.832 1.290 -2.257", "W 1.825 2.615 -0.028", "W -1.832 -2.616 -0.028", "W 0.474 2.618 2.439", "W -0.477 -2.626 2.441", "W 2.282 -2.584 2.408", "W -2.286 2.582 2.409", "W -3.661 2.585 -0.040", "W 3.659 1.291 -2.268", "W -3.664 -1.298 -2.269", "W -0.002 -0.002 -4.503", "W -0.009 3.890 -2.275", "W 0.006 -3.894 -2.275", "W 3.204 2.587 2.412", "W -3.206 -2.593 2.414", "W 4.119 0.007 2.428", "W -0.459 1.290 4.660", "W 0.456 -1.296 4.661"], "at_the_reference": ["Sb 0.000 0.000 0.000", "W -0.936 2.638 0.002", "W 2.802 -0.005 -0.001", "W 0.934 1.319 -2.289", "W 0.934 -2.643 0.001", "W -2.803 -0.002 0.001", "W 0.935 1.318 2.293", "W -0.936 -1.326 -2.288", "W -0.936 -1.325 2.293", "W -1.827 1.289 -2.240", "W 1.827 -1.295 -2.239", "W 1.832 2.587 0.002", "W -1.828 1.290 2.247", "W 1.827 -1.296 2.247", "W -1.832 -2.594 0.001", "W -3.659 2.584 0.001", "W -0.003 3.887 -2.243", "W 3.668 1.290 -2.244", "W -0.004 3.886 2.250", "W -3.669 -1.296 -2.243", "W 3.669 1.290 2.249", "W 0.003 -3.892 -2.244", "W -0.001 -0.003 -4.494", "W 0.003 -3.892 2.249", "W -3.669 -1.296 2.249", "W -0.001 -0.003 4.498"]}, "run_times": ["r²SCAN relaxation of the perfect crystal, in the DFT code (1 atoms): 11 s on 8 vCPUs (AMD EPYC).", "r²SCAN single points of the perfect crystal, in the DFT code (10 atoms): 65 s on 8 vCPUs (AMD EPYC).", "r²SCAN relaxations and single points along a slip, in the DFT code (10 atoms): 634 s on 16 vCPUs (AMD EPYC).", "a search of a guest's sites and forms on the learned potential PET-MAD (120 atoms): 35 s on 16 vCPUs (Intel Xeon).", "r²SCAN runs of the wide cell without a guest, in the DFT code, 2 runs (120 atoms): 205 to 864 s each on 16 vCPUs (AMD EPYC, Intel Xeon).", "r²SCAN relaxation and single point of a guest at one site, in the DFT code, 5 runs (120 atoms): 1,533 to 4,528 s each on 16 vCPUs (Intel Xeon).", "PBEsol search for the perfect crystal's volume, in the DFT code (1 atoms): 5 s on 8 vCPUs (AMD EPYC).", "PBEsol single points on r²SCAN's structures, in the DFT code, 3 runs (120 atoms): 689 to 1,046 s each on 16 vCPUs (Intel Xeon, Intel Xeon Platinum 8488C).", "RPBE search for the perfect crystal's volume, in the DFT code (1 atoms): 5 s on 8 vCPUs (AMD EPYC).", "RPBE single points on r²SCAN's structures, in the DFT code, 3 runs (120 atoms): 611 to 775 s each on 16 vCPUs (AMD EPYC, Intel Xeon 6975P-C)."]}